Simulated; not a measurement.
{"material": "P-62m Pd₂Si(0001) on P6₃/mmc GaSe(0001)", "family": "metals on semiconductors and insulators", "design": {"substrate": "GaSe P6_3/mmc", "film": "Pd2Si", "fit": 1}, "method": "One abrupt interface between two stoichiometric slabs in vacuum, at 0 K, with the film strained to the substrate. Indices are on the axes of each space group's standard setting. Each crystal was relaxed beforehand in r²SCAN+rVV10 in VASP. The learned potential PET-MAD ranked its faces and endings, and with D3 chose the arrangement, and but for magnetic metals and some other magnets set the film's thinning and inner displacements and each slab's far face, which DFT holds as they are. r²SCAN+rVV10 in our DFT code (PAW, 480 eV, dipole correction) relaxed up to 6 Å on each side of the interface, and the same atoms of each slab alone, for up to three pairs of endings. The values are those of the pair with the highest work of separation less the cost of its two cuts, which is the potential's less what the bare slabs gain in DFT. Band edges are those of the unstrained bulk crystals in HSE06, plus any spin–orbit shift from r²SCAN in VASP, lined up by the atoms' potentials in each slab's middle, and followed to the interface along any field there.", "check_against_measurements": {"summary": "The barriers were compared with published measurements on 249 pairs, whatever face was measured and with a pair's two barriers related by its measured gap, and were 0.45 eV off for electrons and 0.53 for holes (root mean square), with the largest misses on wide gaps. Their differences between two substrates under one metal beat predicting none, though for electrons only narrowly without the gaps of over 5 eV, but those between two metals on one substrate didn't: they were 0.44 eV off against 0.38, though 70% of those measured at 0.2 eV or more had the right sign. The works were compared with those of 62 pairs, mostly from liquid drops on ceramics or glass and then raised by 28% (the median by which the solid metals' calculated surface energies exceed their liquids' measured surface tensions), and were 0.76 J/m² too high on average, most of all on nitrides, SiC and diamond, and their differences were worse than predicting none (1.04 against 0.54 J/m²). The dipole is unchecked. Where two metals' barriers were calculated to differ by 0.65 eV or more, the measured difference was typically a third of that, so a ranking of metals is the calculation's, and may not hold in real contacts. The 25 electron barriers that were calculated at 0.6 eV or less, with 1.5 eV or more for holes, were 0.5 eV too low on average. About a fifth of the library was added after this comparison: most of its magnets, ordered alloys and semimetals, every crystal of over 24 atoms, and those with Pr, Nd or a noble gas. Eleven electron barriers with those metals, seven of them Cr's, were then 0.77 eV off, or 0.43 without Cr on BN, which was 2.2 eV too low. Three more were stopped unfinished.", "properties": {"electron barrier": {"bar": "missed, with an error in a change of substrate of 0.63 eV, against a bar of 0.40 and 1.31 for predicting no change", "least_change_taken_as_resolved": "0.65 eV"}, "hole barrier": {"bar": "missed, with an error in a change of substrate of 0.80 eV, against a bar of 0.40 and 1.71 for predicting no change", "least_change_taken_as_resolved": "0.8 eV"}}, "failed": {"a barrier's change between two metals on one substrate": "an error of 0.44 eV, against a bar of 0.40 and 0.38 for predicting no change", "work of separation": "an error in a change of 1.04 J/m², against a bar of 0.45 and 0.54 for predicting no change"}}, "known_limit": "Against measurements of liquid metals on crystals with a gap, this method's works of separation did worse than predicting no change. They are those of ideal, clean faces, and can be many times the measured ones, above all on diamond, SiC and nitrides.", "warnings": ["Nothing tests how far the two crystals would react in time, or whether this interface could be grown. Other faces, endings or oxygen contents can give very different values."], "caution": "Some of these results are doubtful; see the notes after them.", "substrate": {"formula": "GaSe", "space_group": "P6_3/mmc", "lattice_lengths_A": [3.757, 3.757, 16.024], "face": "(0001)", "cells_in_the_ending": 1, "outer_planes_before_relaxing": "Se, Ga at 1.2 Å", "on_the_relaxed_bare_face": "each element's outermost atom lies at a depth of 0.0 Å for Se and 1.2 Å for Ga", "hse06_gap_eV": 1.79, "r2scan_rvv10_gap_without_spin_orbit_coupling_eV": 1.41, "spin_orbit_coupling_included": true, "bare_ionisation_energy_eV": 5.44, "bare_electron_affinity_eV": 3.64}, "film": {"formula": "Pd2Si", "space_group": "P-62m", "lattice_lengths_A": [6.466, 6.466, 3.492], "face": "(0001)", "cells_in_the_ending": 1, "outer_planes_before_relaxing": "Pd₃Si₂, Pd₃Si at 1.7 Å", "on_the_relaxed_bare_face": "each element's outermost atom lies at a depth of 0.0 Å for Pd and 0.3 Å for Si", "note": "The lattice lengths are the unstrained crystal's, and the bare levels the strained film's.", "bare_work_function_eV": 4.53}, "fit": "1 cell of Pd₂Si(0001) on 3 of GaSe(0001), with [1-210] along [1-100], in 36.7 Å² and 72 atoms; the film is strained by +0.7% and +0.7% in the plane and −1.1% along its normal", "values": {"electron_barrier_eV": 0.26, "hole_barrier_eV": 1.54, "work_of_separation_J_per_m2": 0.83, "shortest_distance_across_A": 2.59, "interface_dipole_eV": 0.63}, "standard_errors": {"electron_barrier_eV": 0.2, "hole_barrier_eV": 0.2, "interface_dipole_eV": 0.2}, "definitions": {"electron_barrier_eV": "The substrate's conduction edge less the Fermi level.", "hole_barrier_eV": "The Fermi level less the substrate's valence edge.", "work_of_separation_J_per_m2": "The energy to part the interface into two relaxed slabs, with the film still strained.", "shortest_distance_across_A": "The shortest distance between an atom of the substrate and one of the film.", "interface_dipole_eV": "How far joining raises the film's levels against the substrate's, from where a common vacuum level puts them.", "standard_errors": "Rough allowances for tied endings, a field in a slab, charge in r²SCAN's bands or a semimetal's gap on the k-mesh. They aren't statistical, and leave out the method's own error."}, "search": ["the learned potential PET-MAD, with D3's dispersion, relaxed 32 placings of 2 pairs of endings, and has a work of separation of 0.98 J/m² for this one", "GaSe ends, before relaxing and in one cell of its face, in Se, Ga at 1.2 Å", "Pd₂Si ends, before relaxing and in one cell of its face, in Pd₃Si₂, Pd₃Si at 1.7 Å"], "other_endings": ["in the same DFT with Pd₂Si ending in Pd₃Si, Pd₃Si₂ at 1.7 Å, which ranks 0.07 J/m² behind: electron barrier 0.50 eV, hole barrier 1.30 eV, dipole +0.53 eV and work of separation 0.77 J/m², with a bare work function of 4.67 eV for Pd₂Si and Pd–Se nearest across (its joined cell's furthest atom, of Si, moved 0.15 Å)"], "bonding": "shortest distance across 2.59 Å (Pd–Se, the film's atom first); contacts within 1.17 times their covalent radii and 0.7 Å of both atoms' shortest: Pd–Se 8.2 per nm² at 2.59 Å", "structure": {"cell_A": [[0.0, 6.508, 0.0], [-5.636, -3.254, 0.0], [0.0, 0.0, 50.4]], "symbols": "Se Ga Ga Se Se Ga Ga Se Se Ga Ga Se Se Ga Ga Se Se Ga Ga Se Se Ga Ga Se Se Ga Ga Se Se Ga Ga Se Se Ga Ga Se Pd Pd Pd Si Pd Pd Pd Si Si Pd Pd Pd Si Pd Pd Pd Si Si Pd Pd Pd Si Pd Pd Pd Si Si Pd Pd Pd Si Pd Pd Pd Si Si", "substrate_atoms": 36, "positions_from_the_learned_potential_A": [[-3.76, 2.17, 7.51], [-1.88, 1.09, 8.67], [-1.88, 1.08, 11.11], [-3.76, 2.17, 12.27], [-1.88, 1.08, 15.53], [-3.76, 2.17, 16.69], [-3.76, 2.17, 19.12], [-1.88, 1.08, 20.28], [-3.76, 2.17, 23.54], [-1.88, 1.08, 24.69], [-1.87, 1.07, 27.14], [-3.74, 2.17, 28.31], [-0.0, 2.17, 7.51], [-3.76, -2.17, 8.67], [-3.76, 4.34, 11.11], [0.0, 2.17, 12.27], [-3.76, -2.17, 15.53], [0.0, 2.17, 16.69], [0.0, 2.17, 19.12], [-3.76, -2.17, 20.28], [0.0, 2.17, 23.54], [-3.76, -2.17, 24.69], [-3.75, 4.33, 27.14], [-0.01, 2.17, 28.31], [-1.88, -1.08, 7.51], [-0.0, 4.34, 8.67], [-5.64, 1.08, 11.11], [-1.88, 5.42, 12.27], [0.0, 4.34, 15.53], [-1.88, 5.42, 16.69], [-1.88, 5.42, 19.12], [0.0, 4.34, 20.28], [-1.88, 5.42, 23.54], [-5.63, 1.09, 24.69], [-5.63, 1.08, 27.14], [-1.87, 5.4, 28.31], [-4.02, -2.04, 42.77], [-1.88, 0.77, 42.77], [-5.38, 1.22, 42.77], [-1.88, 3.24, 42.89], [-0.36, 2.36, 41.15], [-1.88, 4.99, 41.14], [-3.4, 2.36, 41.14], [-0.0, 6.49, 41.33], [-3.76, -0.02, 41.34], [-4.1, -1.98, 39.43], [-1.88, 0.67, 39.43], [-5.29, 1.26, 39.44], [-1.88, 3.24, 39.45], [-0.39, 2.37, 37.75], [-1.88, 4.96, 37.75], [-3.38, 2.37, 37.75], [-5.64, 3.24, 37.75], [-3.76, -0.02, 37.75], [-4.1, -1.99, 36.02], [-1.88, 0.68, 36.02], [-5.3, 1.26, 36.02], [-1.88, 3.24, 36.02], [-0.39, 2.38, 34.3], [-1.88, 4.96, 34.3], [-3.37, 2.38, 34.3], [-0.0, 6.49, 34.41], [-3.76, -0.02, 34.41], [-4.06, -2.01, 32.59], [-1.88, 0.72, 32.59], [-5.33, 1.25, 32.59], [-1.88, 3.24, 32.48], [-0.33, 2.34, 30.82], [-1.88, 5.03, 30.82], [-3.43, 2.34, 30.82], [-0.0, 6.49, 31.25], [-3.76, -0.02, 31.25]], "relaxed_positions_A": [[-3.76, 2.17, 7.51], [-1.88, 1.09, 8.67], [-1.88, 1.08, 11.11], [-3.76, 2.17, 12.27], [-1.88, 1.08, 15.53], [-3.76, 2.17, 16.69], [-3.76, 2.17, 19.12], [-1.88, 1.08, 20.28], [-3.76, 2.17, 23.54], [-1.88, 1.08, 24.69], [-1.88, 1.08, 27.12], [-3.74, 2.18, 28.3], [-0.0, 2.17, 7.51], [-3.76, -2.17, 8.67], [-3.76, 4.34, 11.11], [0.0, 2.17, 12.27], [-3.76, -2.17, 15.53], [0.0, 2.17, 16.69], [0.0, 2.17, 19.12], [-3.76, -2.17, 20.28], [0.0, 2.17, 23.54], [-3.76, -2.17, 24.69], [-3.77, 4.34, 27.13], [-0.02, 2.18, 28.3], [-1.88, -1.08, 7.51], [-0.0, 4.34, 8.67], [-5.64, 1.08, 11.11], [-1.88, 5.42, 12.27], [0.0, 4.34, 15.53], [-1.88, 5.42, 16.69], [-1.88, 5.42, 19.12], [0.0, 4.34, 20.28], [-1.88, 5.42, 23.54], [-5.63, 1.09, 24.69], [-5.63, 1.09, 27.12], [-1.88, 5.4, 28.3], [-4.02, -2.03, 42.85], [-1.88, 0.78, 42.85], [-5.38, 1.23, 42.85], [-1.88, 3.24, 42.97], [-0.37, 2.37, 41.22], [-1.88, 5.0, 41.22], [-3.4, 2.37, 41.22], [-0.0, 6.5, 41.41], [-3.76, -0.01, 41.41], [-4.1, -1.98, 39.51], [-1.88, 0.68, 39.51], [-5.3, 1.27, 39.51], [-1.88, 3.24, 39.53], [-0.39, 2.38, 37.82], [-1.88, 4.97, 37.82], [-3.38, 2.38, 37.82], [-5.64, 3.24, 37.82], [-3.76, -0.01, 37.82], [-4.1, -1.99, 36.1], [-1.88, 0.68, 36.1], [-5.3, 1.27, 36.1], [-1.88, 3.24, 36.1], [-0.39, 2.39, 34.35], [-1.88, 4.96, 34.36], [-3.37, 2.39, 34.36], [-0.0, 6.5, 34.48], [-3.76, -0.01, 34.48], [-4.06, -2.01, 32.64], [-1.88, 0.73, 32.64], [-5.34, 1.25, 32.64], [-1.88, 3.24, 32.53], [-0.32, 2.34, 30.87], [-1.88, 5.05, 30.87], [-3.44, 2.34, 30.87], [-0.0, 6.5, 31.33], [-3.76, -0.01, 31.34]], "largest_force_eV_per_A": 0.009}, "notes_on_the_results": {"warnings": ["The Fermi level has reached r²SCAN's own conduction band, whose carriers hold it back, so the barriers are less sure. The edges are read just behind the relaxed atoms."]}, "run_times": ["structure search with the learned potential PET-MAD and D3 (72 atoms): 86 s on 16 vCPUs (Intel Xeon).", "r²SCAN+rVV10 potentials and edges of a bulk crystal in our DFT code (8 atoms): 7 s on 16 vCPUs (Intel Xeon).", "HSE06 band edges of a bulk crystal in our DFT code (8 atoms): 7 s on 16 vCPUs (AMD EPYC).", "r²SCAN+rVV10 relaxation of a slab in our DFT code, 5 runs (36 to 72 atoms): 37 to 453 s each on 16 vCPUs (AMD EPYC, Intel Xeon).", "r²SCAN+rVV10 single point of a slab in our DFT code, 5 runs (36 to 72 atoms): 32 to 248 s each on 16 vCPUs (AMD EPYC)."]}